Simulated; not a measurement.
{"formula": "TiMn6Al6", "space_group": "Imm2", "property": "Bader charges", "method": {"name": "r²SCAN, with Bader's analysis of the density", "program": "our DFT code", "known_error": "In our tests on over 100 crystals, our DFT code's and VASP's mean charges of an element differed by 0.01 e in the median, and by about 0.3 e at most, in perchlorates, where our DFT code's match a calculation with all the electrons."}, "notes": ["Sites are numbered by element in the order of the structure's list, and are given only where an element's atoms differ by 0.05 e or more.", "A Bader charge is not an oxidation state: in a salt it's usually smaller, and in an alloy it also counts how the atoms share the space.", "Our own script averages the atoms' charges, and gives any maximum of the density on a bond between two like atoms of a non-metal or metalloid to those atoms.", "Electrons between the atoms, as in an electride, count as an atom's unless the density has a maximum there.", "The remaining notes are on the crystal's structure and ground state.", "r²SCAN can give a metal moments that are too large, or that the real one lacks, and can choose the wrong order."], "values": {"mean_charges_e": {"Ti": 1.25, "Mn": -0.74, "Al": 0.53}, "charges_of_unlike_sites_e": {"Mn1": -0.7, "Mn2": -0.76, "Al1": 0.59, "Al2": 0.44, "Al3": 0.57}, "mean_basin_volumes_Å3": {"Ti": 12.7, "Mn": 16.4, "Al": 13.2}}, "structure": {"cell": {"a": 8.591, "b": 8.817, "c": 5.03}, "sites": [["Ti", "2a", 0, 0, 0], ["Mn", "4c", 0.2399, 0, 0.4893], ["Mn", "8e", 0.2478, 0.2541, 0.2213], ["Al", "4c", 0.3359, 0, 0.0041], ["Al", "4d", 0, 0.176, 0.4754], ["Al", "4d", 0, 0.3455, 0.9565]], "relaxed_in": "r²SCAN", "starting_structure": "a guess, made by putting other elements into a known structure and scaling its cell"}, "ground_state": {"method": "r²SCAN", "program": "our DFT code", "energy_above_hull_meV_per_atom": 113, "magnetic_order": "antiferromagnetic"}, "notes_on_the_results": {"notes": ["The remaining notes are on the crystal's structure and ground state.", "The crystal's relaxation began in space group Immm with 13 atoms in the primitive cell, and didn't keep that symmetry.", "Against the structure on which the magnetic orders were first compared, the lowest one's relaxation shifts atoms by up to 0.13 Å."]}, "run_times": {"this_property": ["Our DFT code, r²SCAN single point with Bader charges (26 atoms, 224 k-points, spin-polarised): 2.0 min on 16 vCPUs (AMD EPYC)."]}}